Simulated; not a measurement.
{"material": "C2/c SrAl₄O₇(100) on I4₁/amd NbBO₄(110)", "family": "junctions of semiconductors and insulators", "design": {"substrate": "NbBO4", "film": "SrAl4O7", "fit": 1}, "method": "One abrupt interface between two stoichiometric slabs in vacuum, at 0 K, with the film strained to the substrate. Indices are on the axes of each space group's standard setting. Each crystal was relaxed beforehand in r²SCAN+rVV10 in VASP. The learned potential PET-MAD ranked its faces and endings, and with D3 chose the arrangement, and but for magnetic metals and some other magnets set the film's thinning and inner displacements and each slab's far face, which DFT holds as they are. r²SCAN+rVV10 in our DFT code (PAW, 480 eV, dipole correction) relaxed up to 6 Å on each side of the interface, and the same atoms of each slab alone, for up to three pairs of endings. The values are those of the pair with the highest work of separation less the cost of its two cuts, which is the potential's less what the bare slabs gain in DFT. That pair's bare substrate is then looked up in a table, made once beforehand, of the slabs that this library's calculations relaxed for the same cut of that face. The lowest in the same cell and on the same k-mesh is taken, unless one on another mesh, or in a smaller cell that tiles this one, is clearly lower. Any with more paired anions is passed over. The table's slab is run as it stands, in this cell and on this k-mesh, and here it's 0.06 J/m² lower than the search's own. So the work of separation, the substrate's bare levels and the dipole are that slab's. The bare film is the search's own, and may not be its lowest. The field that carries the joined cell's band edges to the interface is still fitted with the search's own slab. Band edges are those of the unstrained bulk crystals in HSE06, plus any spin–orbit shift, lined up by the atoms' potentials in each slab's middle, and followed to the interface along any field there. The spin–orbit shifts of NbBO₄ and SrAl₄O₇ are from r²SCAN in VASP.", "check_against_measurements": {"summary": "The valence offsets were compared with published measurements on 103 pairs, whatever face was measured, and the conduction offsets on 40, many of them derived from measured gaps. They were 0.91 and 0.93 eV off (root mean square). Half of the valence offsets were within 0.38 eV, but 19 missed by over 1 eV, and the worst by 3.9 eV. Sorted afterwards, those with a face that is said to be made neutral by a partly filled plane, or with a warning of a field, did no better than predicting no change, and those with a gap of over 6 eV were about 1.2 eV off. The work and the dipole are unchecked. About a fifth of the library was added after this comparison: most of its magnets, ordered alloys and semimetals, every crystal of over 24 atoms, and those with Pr, Nd or a noble gas.", "properties": {"valence offset": {"bar": "missed, with a mean error in a change of 0.92 eV, against a bar of 0.35 and 1.76 for predicting no change", "least_change_taken_as_resolved": "0.95 eV"}, "conduction offset": {"bar": "missed, with a mean error in a change of 0.70 eV, against a bar of 0.35 and 1.42 for predicting no change", "least_change_taken_as_resolved": "0.95 eV"}}}, "warnings": ["Nothing tests how far the two crystals would react in time, or whether this interface could be grown. Other faces, endings or oxygen contents can give very different values."], "caution": "Some of these results are doubtful; see the notes after them.", "substrate": {"formula": "NbBO4", "space_group": "I4_1/amd", "lattice_lengths_A": [6.216, 6.216, 5.482], "face": "(110)", "cells_in_the_ending": 1, "outer_planes_before_relaxing": "O₂, NbB at 0.8 Å, O₂ at 1.6 Å, O₂ at 2.2 Å", "on_the_relaxed_bare_face": "each element's outermost atom lies at a depth of 0.0 Å for O, 0.9 Å for B and 1.4 Å for Nb", "hse06_gap_eV": 4.3, "r2scan_rvv10_gap_without_spin_orbit_coupling_eV": 3.18, "spin_orbit_coupling_included": true, "bare_ionisation_energy_eV": 9.61, "bare_electron_affinity_eV": 5.31}, "film": {"formula": "SrAl4O7", "space_group": "C2/c", "lattice_lengths_A": [13.008, 9.011, 5.534], "face": "(100)", "cells_in_the_ending": 1, "outer_planes_before_relaxing": "SrO, Al₂O₄ at 1.5 Å, Al₂O₂ at 2.2 Å (the cut goes through a plane of Sr₂O₂, and leaves it partly filled, with SrO)", "on_the_relaxed_bare_face": "each element's outermost atom lies at a depth of 0.0 Å for O, 0.2 Å for Sr and 1.1 Å for Al", "note": "The lattice lengths are the unstrained crystal's, and the bare levels the strained film's.", "hse06_gap_eV": 5.59, "r2scan_rvv10_gap_without_spin_orbit_coupling_eV": 4.42, "spin_orbit_coupling_included": true, "bare_ionisation_energy_eV": 6.02, "bare_electron_affinity_eV": 0.43}, "fit": "1 cell of SrAl₄O₇(100) on 2 of NbBO₄(110), with [001] along [001], in 48.2 Å² and 168 atoms; the film is strained by −0.9% and −2.5% in the plane and +1.5% along its normal", "values": {"valence_offset_eV": 1.25, "conduction_offset_eV": 2.54, "work_of_separation_J_per_m2": 1.13, "shortest_distance_across_A": 1.86, "interface_dipole_eV": -2.34, "alignment": "staggered (type II), with the lower conduction edge in NbBO₄ and the higher valence edge in SrAl₄O₇"}, "standard_errors": {}, "definitions": {"valence_offset_eV": "The film's valence edge less the substrate's.", "conduction_offset_eV": "The film's conduction edge less the substrate's.", "work_of_separation_J_per_m2": "The energy to part the interface into two relaxed slabs, with the film still strained.", "shortest_distance_across_A": "The shortest distance between an atom of the substrate and one of the film.", "interface_dipole_eV": "How far joining raises the film's levels against the substrate's, from where a common vacuum level puts them."}, "search": ["the learned potential PET-MAD, with D3's dispersion, relaxed 32 placings, and has a work of separation of 1.16 J/m² for this one, against its own bare slabs", "NbBO₄ ends, before relaxing and in one cell of its face, in O₂, NbB at 0.8 Å, O₂ at 1.6 Å, O₂ at 2.2 Å", "SrAl₄O₇ ends, before relaxing and in one cell of its face, in SrO, Al₂O₄ at 1.5 Å, Al₂O₂ at 2.2 Å (the cut goes through a plane of Sr₂O₂, and leaves it partly filled, with SrO)"], "other_endings": [], "bonding": "shortest distance across 1.86 Å (Al–O, the film's atom first); contacts within 1.17 times their covalent radii and 0.7 Å of both atoms' shortest: Al–O 2.1 per nm² at 1.86 Å, O–Nb 2.1 per nm² at 1.93 Å, Sr–O 4.1 per nm² at 2.34–2.65 Å", "structure": {"cell_A": [[2.901, 4.652, 0.0], [-7.459, 4.652, 0.0], [0.0, 0.0, 50.4]], "symbols": "O O Nb B O O O O Nb B O O O O Nb B O O O O Nb B O O O O Nb B O O O O Nb B O O O O Nb B O O O O Nb B O O O O Nb B O O O O Nb B O O O O Nb B O O O O Nb B O O O O Nb B O O O O Nb B O O O O Nb B O O O O Nb B O O Sr O O O Al Al O O Al Al O O O O Al Al O O Al Al O O Sr Sr O O O O Al Al O O Al Al O O O O Al Al O O Al Al O O Sr Sr O O O O Al Al O O Al Al O O O O Al Al O O Al Al O O Sr O", "substrate_atoms": 96, "positions_from_the_learned_potential_A": [[-3.56, 5.7, 6.96], [-0.98, 3.6, 6.95], [0.31, 4.65, 7.93], [-3.42, 6.98, 7.7], [-4.66, 6.71, 8.56], [0.09, 2.6, 8.58], [-6.27, 5.02, 9.28], [1.71, 4.28, 9.29], [1.45, 2.33, 10.04], [-0.0, 0.0, 10.07], [-0.15, 1.22, 10.85], [-4.4, 8.08, 10.84], [0.47, 3.43, 11.46], [-5.03, 5.88, 11.46], [-3.42, 6.98, 12.24], [0.31, 4.65, 12.24], [-0.86, 4.25, 13.03], [-3.7, 5.05, 13.03], [-4.84, 7.38, 13.66], [0.28, 1.93, 13.66], [-4.56, 9.3, 14.44], [1.45, 2.33, 14.44], [1.29, 3.55, 15.23], [-5.85, 5.75, 15.23], [-3.26, 5.75, 15.85], [-1.3, 3.55, 15.85], [0.31, 4.65, 16.64], [-3.42, 6.98, 16.64], [-4.59, 6.58, 17.42], [0.03, 2.72, 17.42], [-6.29, 5.05, 18.05], [1.73, 4.25, 18.05], [-6.01, 6.98, 18.84], [-4.56, 9.3, 18.84], [-0.17, 1.23, 19.62], [-4.41, 8.08, 19.63], [0.45, 3.44, 20.25], [-5.05, 5.87, 20.24], [-3.42, 6.95, 21.02], [0.32, 4.66, 21.03], [-0.82, 4.26, 21.89], [-3.64, 5.03, 21.71], [-4.75, 7.24, 22.52], [0.24, 2.01, 22.5], [-4.57, 9.28, 23.17], [-6.0, 6.96, 23.36], [1.57, 3.59, 24.09], [-6.1, 5.68, 24.1], [-1.28, 1.04, 6.96], [-3.26, 8.26, 6.95], [-4.87, 4.65, 7.93], [-1.14, 2.32, 7.7], [-2.38, 2.06, 8.56], [-2.19, 7.25, 8.58], [-1.09, 5.02, 9.28], [-3.47, 4.28, 9.29], [-3.73, 2.33, 10.04], [-2.28, 4.65, 10.07], [-2.43, 5.87, 10.85], [-2.12, 3.43, 10.84], [-4.71, 3.43, 11.46], [0.15, 5.88, 11.46], [-1.14, 2.33, 12.24], [-4.87, 4.65, 12.24], [-6.04, 4.25, 13.03], [1.48, 5.05, 13.03], [-2.56, 2.72, 13.66], [-2.0, 6.58, 13.66], [-2.28, 4.65, 14.44], [-0.83, 6.98, 14.44], [-3.89, 3.55, 15.23], [-0.67, 5.75, 15.23], [-0.98, 1.1, 15.85], [-3.58, 8.21, 15.85], [-4.87, 4.65, 16.64], [-1.14, 2.33, 16.64], [-2.31, 1.93, 17.42], [-2.25, 7.38, 17.42], [-1.11, 5.05, 18.05], [-3.45, 4.25, 18.05], [-0.83, 6.98, 18.84], [-2.28, 4.65, 18.84], [-2.44, 5.89, 19.59], [-2.12, 3.44, 19.64], [-4.72, 3.42, 20.23], [0.14, 5.89, 20.28], [-1.13, 2.34, 21.06], [-4.86, 4.64, 21.01], [-6.04, 4.24, 21.81], [1.52, 5.03, 21.8], [-2.49, 2.66, 22.54], [-2.0, 6.54, 22.43], [-2.26, 4.62, 23.2], [-3.81, 2.44, 23.29], [-4.03, 3.77, 23.72], [-0.89, 6.04, 24.3], [-2.39, 6.95, 43.24], [-4.82, 7.29, 43.45], [-3.24, 2.82, 42.24], [-1.2, 4.95, 42.44], [-5.32, 6.09, 42.17], [2.44, 4.01, 42.34], [-3.73, 5.55, 41.8], [-1.24, 0.84, 42.47], [-2.56, 4.28, 41.63], [0.14, 5.85, 41.8], [-6.23, 4.53, 41.71], [1.59, 2.86, 41.25], [-2.26, 3.94, 39.91], [-0.01, 5.77, 39.96], [-5.89, 4.3, 39.82], [1.68, 2.83, 39.52], [-1.98, 7.66, 39.29], [0.22, 3.2, 38.74], [-3.21, 2.67, 39.09], [-0.85, 4.49, 39.01], [-5.41, 5.82, 39.11], [-4.51, 8.56, 39.06], [-0.33, 1.24, 37.51], [-3.55, 6.47, 37.51], [-2.48, 2.57, 37.51], [-1.4, 5.13, 37.51], [-5.9, 6.52, 35.97], [-3.81, 8.45, 35.97], [-0.59, 5.04, 35.98], [-2.92, 3.26, 35.97], [1.09, 4.7, 35.91], [-3.96, 4.61, 35.91], [2.06, 3.41, 35.34], [-5.55, 4.92, 35.34], [-1.42, 3.69, 35.11], [-0.87, 6.57, 35.11], [-5.24, 7.85, 33.56], [-5.8, 4.97, 33.57], [-1.26, 3.48, 33.34], [-1.11, 6.62, 33.34], [-0.29, 2.19, 32.76], [-2.7, 6.94, 32.76], [-6.07, 6.51, 32.7], [-3.74, 8.29, 32.7], [-0.76, 5.03, 32.7], [-2.85, 3.1, 32.7], [-3.11, 5.08, 31.17], [1.12, 5.66, 31.17], [-5.27, 6.41, 31.16], [-4.19, 8.97, 31.17], [-1.17, 5.81, 29.62], [-2.05, 3.1, 29.55], [-6.35, 4.18, 29.6], [-5.79, 7.02, 29.63], [-4.64, 3.99, 29.33], [0.73, 3.81, 29.62], [-3.61, 2.67, 28.87], [-0.82, 4.21, 28.99], [-4.2, 7.37, 28.9], [0.62, 1.1, 28.89], [-3.35, 2.5, 27.04], [-0.94, 4.31, 27.23], [-4.11, 7.22, 27.12], [0.43, 1.08, 27.07], [-2.89, 6.19, 26.43], [-0.98, 1.49, 26.22], [-1.26, 5.71, 26.1], [-1.73, 2.96, 26.38], [-3.78, 8.78, 26.6], [-5.6, 6.57, 26.67], [-4.54, 4.5, 25.88], [-1.94, 4.04, 25.0]], "relaxed_positions_A": [[-3.56, 5.7, 6.96], [-0.98, 3.6, 6.95], [0.31, 4.65, 7.93], [-3.42, 6.98, 7.7], [-4.66, 6.71, 8.56], [0.09, 2.6, 8.58], [-6.27, 5.02, 9.28], [1.71, 4.28, 9.29], [1.45, 2.33, 10.04], [-0.0, 0.0, 10.07], [-0.15, 1.22, 10.85], [-4.4, 8.08, 10.84], [0.47, 3.43, 11.46], [-5.03, 5.88, 11.46], [-3.42, 6.98, 12.24], [0.31, 4.65, 12.24], [-0.86, 4.25, 13.03], [-3.7, 5.05, 13.03], [-4.84, 7.38, 13.66], [0.28, 1.93, 13.66], [-4.56, 9.3, 14.44], [1.45, 2.33, 14.44], [1.29, 3.55, 15.23], [-5.85, 5.75, 15.23], [-3.26, 5.75, 15.85], [-1.3, 3.55, 15.85], [0.31, 4.65, 16.64], [-3.42, 6.98, 16.64], [-4.59, 6.58, 17.42], [0.03, 2.72, 17.42], [-6.29, 5.05, 18.05], [1.73, 4.25, 18.05], [-6.01, 6.98, 18.84], [-4.56, 9.3, 18.84], [-0.16, 1.23, 19.62], [-4.41, 8.08, 19.63], [0.46, 3.44, 20.25], [-5.06, 5.88, 20.26], [-3.42, 6.96, 21.02], [0.32, 4.66, 21.04], [-0.81, 4.25, 21.89], [-3.64, 5.04, 21.7], [-4.74, 7.25, 22.55], [0.24, 2.0, 22.5], [-4.57, 9.28, 23.17], [-6.01, 6.96, 23.37], [1.53, 3.6, 24.08], [-6.1, 5.67, 24.1], [-1.28, 1.04, 6.96], [-3.26, 8.26, 6.95], [-4.87, 4.65, 7.93], [-1.14, 2.32, 7.7], [-2.38, 2.06, 8.56], [-2.19, 7.25, 8.58], [-1.09, 5.02, 9.28], [-3.47, 4.28, 9.29], [-3.73, 2.33, 10.04], [-2.28, 4.65, 10.07], [-2.43, 5.87, 10.85], [-2.12, 3.43, 10.84], [-4.71, 3.43, 11.46], [0.15, 5.88, 11.46], [-1.14, 2.33, 12.24], [-4.87, 4.65, 12.24], [-6.04, 4.25, 13.03], [1.48, 5.05, 13.03], [-2.56, 2.72, 13.66], [-2.0, 6.58, 13.66], [-2.28, 4.65, 14.44], [-0.83, 6.98, 14.44], [-3.89, 3.55, 15.23], [-0.67, 5.75, 15.23], [-0.98, 1.1, 15.85], [-3.58, 8.21, 15.85], [-4.87, 4.65, 16.64], [-1.14, 2.33, 16.64], [-2.31, 1.93, 17.42], [-2.25, 7.38, 17.42], [-1.11, 5.05, 18.05], [-3.45, 4.25, 18.05], [-0.83, 6.98, 18.84], [-2.28, 4.65, 18.84], [-2.44, 5.89, 19.59], [-2.12, 3.44, 19.65], [-4.73, 3.42, 20.23], [0.14, 5.89, 20.28], [-1.13, 2.33, 21.06], [-4.86, 4.65, 21.02], [-6.04, 4.23, 21.82], [1.53, 5.03, 21.8], [-2.48, 2.66, 22.54], [-1.99, 6.54, 22.43], [-2.25, 4.64, 23.2], [-3.79, 2.45, 23.28], [-4.0, 3.78, 23.71], [-0.88, 6.05, 24.3], [-2.38, 6.94, 43.23], [-4.81, 7.28, 43.45], [-3.23, 2.81, 42.23], [-1.19, 4.93, 42.43], [-5.31, 6.08, 42.16], [2.45, 4.0, 42.33], [-3.72, 5.54, 41.79], [-1.23, 0.82, 42.47], [-2.56, 4.27, 41.62], [0.15, 5.84, 41.79], [-6.22, 4.52, 41.7], [1.6, 2.84, 41.25], [-2.25, 3.93, 39.91], [0.0, 5.76, 39.95], [-5.88, 4.29, 39.82], [1.69, 2.82, 39.52], [-1.97, 7.65, 39.28], [0.23, 3.19, 38.74], [-3.2, 2.66, 39.08], [-0.84, 4.48, 39.01], [-5.41, 5.81, 39.1], [-4.51, 8.55, 39.05], [-0.32, 1.23, 37.5], [-3.55, 6.46, 37.5], [-2.47, 2.56, 37.5], [-1.39, 5.12, 37.5], [-5.89, 6.51, 35.96], [-3.8, 8.44, 35.97], [-0.58, 5.03, 35.97], [-2.92, 3.24, 35.97], [1.09, 4.69, 35.9], [-3.95, 4.6, 35.9], [2.07, 3.4, 35.33], [-5.54, 4.91, 35.33], [-1.41, 3.68, 35.1], [-0.86, 6.56, 35.1], [-5.24, 7.84, 33.56], [-5.79, 4.96, 33.56], [-1.26, 3.47, 33.33], [-1.11, 6.61, 33.33], [-0.28, 2.18, 32.76], [-2.7, 6.92, 32.76], [-6.07, 6.5, 32.69], [-3.73, 8.28, 32.69], [-0.76, 5.02, 32.7], [-2.84, 3.09, 32.7], [-3.1, 5.07, 31.16], [1.13, 5.64, 31.16], [-5.26, 6.4, 31.16], [-4.18, 8.96, 31.16], [-1.17, 5.8, 29.61], [-2.05, 3.09, 29.54], [-6.35, 4.17, 29.6], [-5.79, 7.01, 29.62], [-4.65, 3.98, 29.3], [0.73, 3.79, 29.61], [-3.61, 2.66, 28.87], [-0.82, 4.2, 28.99], [-4.21, 7.37, 28.87], [0.62, 1.08, 28.87], [-3.35, 2.49, 27.03], [-0.94, 4.3, 27.23], [-4.12, 7.22, 27.1], [0.43, 1.07, 27.06], [-2.89, 6.19, 26.39], [-0.99, 1.48, 26.22], [-1.25, 5.69, 26.09], [-1.73, 2.96, 26.38], [-3.81, 8.77, 26.54], [-5.6, 6.55, 26.65], [-4.55, 4.47, 25.88], [-1.91, 4.04, 25.0]], "largest_force_eV_per_A": 0.06}, "notes_on_the_results": {"warnings": ["SrAl₄O₇'s bare levels, and so the dipole, are those of its partly filled plane, and may be far from a real surface's. So may the line-up, where the crystals hardly bond.", "Alone, the slab of NbBO₄ has rearranged, moving an atom of O by 1.2 Å. Its bare levels are that slab's, and the work is measured against it.", "The method joins the film to the table's slab again only where under 0.5 J/m² of work is left, so this joined cell is the search's own, and may not be the lowest. A lower one would have a higher work, and could have another line-up and dipole.", "The comparison with measurements had each search's own bare slabs and joined cell, so it doesn't test a work that is found this way."]}, "run_times": ["structure search with the learned potential PET-MAD and D3 (168 atoms): 504 s on 16 vCPUs (AMD EPYC).", "r²SCAN+rVV10 potentials and edges of a bulk crystal in our DFT code, 2 runs (12 to 24 atoms): 6 s each on 16 vCPUs (AMD EPYC).", "HSE06 band edges of a bulk crystal in our DFT code, 2 runs (12 to 24 atoms): 11 to 15 s each on 16 vCPUs (AMD EPYC).", "r²SCAN+rVV10 relaxation of a slab in our DFT code, 3 runs (72 to 168 atoms): 55 to 247 s each on 16 vCPUs (Intel Xeon).", "r²SCAN+rVV10 single point of a slab in our DFT code, 3 runs (72 to 168 atoms): 33 to 135 s each on 16 vCPUs (Intel Xeon).", "r²SCAN+rVV10 single point of the table's slab in our DFT code (96 atoms): 57 s on 16 vCPUs (AMD EPYC).", "HSE06 band edges of NbBO₄, at listed points and over the zone, in our DFT code (12 atoms): 21 s on 16 vCPUs (AMD EPYC).", "HSE06 band edges of SrAl₄O₇, at listed points and over the zone, in our DFT code (24 atoms): 16 s on 16 vCPUs (Intel Xeon)."]}